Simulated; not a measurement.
{"series": "ZrSi2 (C49) with any excess held in solution", "what_changes": "the composition", "about": "These values are gathered from the members' own records, and the series may have further members that aren't given here. A pair of members is compared in the methods that have both. The methods disagree on it if two put it in opposite orders, each by more than any stated margin, and it's otherwise too close to tell if one is within that margin. Signs are counted likewise. A percentage is null where the mean size is within the margin. Agreement between methods doesn't show that they're right.", "quantities": [{"quantity": "the activation energy for carrying Si through the bulk, in the direction where it's least, in eV", "methods_and_checks": ["Plane-wave DFT, on the structures of each member's meta-GGA, which began from a learned potential's search. PBEsol and RPBE are single points. An activation energy is the slope of the net transport's Arrhenius plot at 300 °C, with dilute defects in equilibrium, and includes their formation. In a compound a tracer's can be lower. This method missed its lab check. The main method differed from the measured values of 12 energies of vacancies' formation and migration by 12% on average; 5 elements' activation energies of self-diffusion by 3% on average; 5 elements' diffusion coefficients at high temperatures by a factor of 6.9 on average (all too low); 7 tracers' activation energies in compounds by 27% on average (5 too high); and 4 tracers' diffusion coefficients in compounds by a factor of 110 on average (all too low). Those are in Al, Co, Cu, Mo, MoSi2, Ni2Si, Ni3Al, NiAl, TiAl and W, and we found no firm value for Ru, Rh or Ir. Only the compounds' tracers were outside our limits. Compounds were taken as exactly stoichiometric, though a slight excess of one element can move their energies by more than these misses."], "members": [{"member": "0.2 at.% more Zr", "note": "For the Si antisite with a vacancy: The potential's search left paths untried or unsettled that might be lower. It has no result along c, where it may be as fast or faster. A proposed hop couldn't be followed between DFT's own forms, so a lower route may be missed. A repeat in a wider cell, of 120 sites, isn't used, since it lacks a barrier, in some direction or method, that this one has. For the Zr antisite with a vacancy: The potential's search left paths untried or unsettled that might be lower.", "r²SCAN": 0.37, "PBEsol": 0.55, "RPBE": 0.34}, {"member": "stoichiometric", "note": "For the Si antisite with a vacancy: The potential's search left paths untried or unsettled that might be lower. It has no result along c, where it may be as fast or faster. A proposed hop couldn't be followed between DFT's own forms, so a lower route may be missed. A repeat in a wider cell, of 120 sites, isn't used, since it lacks a barrier, in some direction or method, that this one has. For the Zr antisite with a vacancy: The potential's search left paths untried or unsettled that might be lower. For the divacancy: The potential's search left paths untried or unsettled that might be lower.", "r²SCAN": 1.47, "PBEsol": 1.62, "RPBE": 1.35}, {"member": "0.2 at.% more Si", "note": "For the Si antisite with a vacancy: The potential's search left paths untried or unsettled that might be lower. It has no result along c, where it may be as fast or faster. A proposed hop couldn't be followed between DFT's own forms, so a lower route may be missed. A repeat in a wider cell, of 120 sites, isn't used, since it lacks a barrier, in some direction or method, that this one has. For the divacancy: The potential's search left paths untried or unsettled that might be lower.", "r²SCAN": 2.02, "PBEsol": 2.22, "RPBE": 1.87}], "agreement": {"margin": 0.05, "all methods": {"on_each_member's_sign": {"agree": 3, "disagree": 0}, "on_each_pair's_order": {"agree": 3, "disagree": 0}}, "PBEsol against r²SCAN": {"on_each_member's_sign": {"agree": 3, "disagree": 0}, "on_each_pair's_order": {"agree": 3, "disagree": 0}, "mean_difference": 0.177, "mean_absolute_difference_as_percent_of_the_mean_size": 13.7, "mean_absolute_difference_in_changes_between_members_as_percent_of_their_mean_size": 3.0}, "RPBE against r²SCAN": {"on_each_member's_sign": {"agree": 3, "disagree": 0}, "on_each_pair's_order": {"agree": 3, "disagree": 0}, "mean_difference": -0.1, "mean_absolute_difference_as_percent_of_the_mean_size": 7.8, "mean_absolute_difference_in_changes_between_members_as_percent_of_their_mean_size": 7.3}}}, {"quantity": "the activation energy for carrying Zr through the bulk, in the direction where it's least, in eV", "methods_and_checks": ["Plane-wave DFT, on the structures of each member's meta-GGA, which began from a learned potential's search. PBEsol and RPBE are single points. An activation energy is the slope of the net transport's Arrhenius plot at 300 °C, with dilute defects in equilibrium, and includes their formation. In a compound a tracer's can be lower. This method missed its lab check. The main method differed from the measured values of 12 energies of vacancies' formation and migration by 12% on average; 5 elements' activation energies of self-diffusion by 3% on average; 5 elements' diffusion coefficients at high temperatures by a factor of 6.9 on average (all too low); 7 tracers' activation energies in compounds by 27% on average (5 too high); and 4 tracers' diffusion coefficients in compounds by a factor of 110 on average (all too low). Those are in Al, Co, Cu, Mo, MoSi2, Ni2Si, Ni3Al, NiAl, TiAl and W, and we found no firm value for Ru, Rh or Ir. Only the compounds' tracers were outside our limits. Compounds were taken as exactly stoichiometric, though a slight excess of one element can move their energies by more than these misses."], "members": [{"member": "0.2 at.% more Zr", "note": "For the Si antisite with a vacancy: The potential's search left paths untried or unsettled that might be lower. It has no result along c, where it may be as fast or faster. A proposed hop couldn't be followed between DFT's own forms, so a lower route may be missed. A repeat in a wider cell, of 120 sites, isn't used, since it lacks a barrier, in some direction or method, that this one has. For the Zr antisite with a vacancy: The potential's search left paths untried or unsettled that might be lower.", "r²SCAN": 2.04, "PBEsol": 2.04, "RPBE": 1.78}, {"member": "stoichiometric", "note": "For the Si antisite with a vacancy: The potential's search left paths untried or unsettled that might be lower. It has no result along c, where it may be as fast or faster. A proposed hop couldn't be followed between DFT's own forms, so a lower route may be missed. A repeat in a wider cell, of 120 sites, isn't used, since it lacks a barrier, in some direction or method, that this one has. For the Zr antisite with a vacancy: The potential's search left paths untried or unsettled that might be lower. For the divacancy: The potential's search left paths untried or unsettled that might be lower.", "r²SCAN": 4.69, "PBEsol": 4.89, "RPBE": 4.32}, {"member": "0.2 at.% more Si", "note": "For the Si antisite with a vacancy: The potential's search left paths untried or unsettled that might be lower. It has no result along c, where it may be as fast or faster. A proposed hop couldn't be followed between DFT's own forms, so a lower route may be missed. A repeat in a wider cell, of 120 sites, isn't used, since it lacks a barrier, in some direction or method, that this one has. For the divacancy: The potential's search left paths untried or unsettled that might be lower.", "r²SCAN": 2.9, "PBEsol": 3.15, "RPBE": 2.84}], "agreement": {"margin": 0.05, "all methods": {"on_each_member's_sign": {"agree": 3, "disagree": 0}, "on_each_pair's_order": {"agree": 3, "disagree": 0}}, "PBEsol against r²SCAN": {"on_each_member's_sign": {"agree": 3, "disagree": 0}, "on_each_pair's_order": {"agree": 3, "disagree": 0}, "mean_difference": 0.15, "mean_absolute_difference_as_percent_of_the_mean_size": 4.7, "mean_absolute_difference_in_changes_between_members_as_percent_of_their_mean_size": 9.4}, "RPBE against r²SCAN": {"on_each_member's_sign": {"agree": 3, "disagree": 0}, "on_each_pair's_order": {"agree": 3, "disagree": 0}, "mean_difference": -0.23, "mean_absolute_difference_as_percent_of_the_mean_size": 7.2, "mean_absolute_difference_in_changes_between_members_as_percent_of_their_mean_size": 11.7}}}, {"quantity": "the activation energy for carrying whole formula units through the bulk, in the direction where it's least, in eV", "methods_and_checks": ["Plane-wave DFT, on the structures of each member's meta-GGA, which began from a learned potential's search. PBEsol and RPBE are single points. An activation energy is the slope of the net transport's Arrhenius plot at 300 °C, with dilute defects in equilibrium, and includes their formation. In a compound a tracer's can be lower. This method missed its lab check. The main method differed from the measured values of 12 energies of vacancies' formation and migration by 12% on average; 5 elements' activation energies of self-diffusion by 3% on average; 5 elements' diffusion coefficients at high temperatures by a factor of 6.9 on average (all too low); 7 tracers' activation energies in compounds by 27% on average (5 too high); and 4 tracers' diffusion coefficients in compounds by a factor of 110 on average (all too low). Those are in Al, Co, Cu, Mo, MoSi2, Ni2Si, Ni3Al, NiAl, TiAl and W, and we found no firm value for Ru, Rh or Ir. Only the compounds' tracers were outside our limits. Compounds were taken as exactly stoichiometric, though a slight excess of one element can move their energies by more than these misses."], "members": [{"member": "0.2 at.% more Zr", "note": "For the Si antisite with a vacancy: The potential's search left paths untried or unsettled that might be lower. It has no result along c, where it may be as fast or faster. A proposed hop couldn't be followed between DFT's own forms, so a lower route may be missed. A repeat in a wider cell, of 120 sites, isn't used, since it lacks a barrier, in some direction or method, that this one has. For the Zr antisite with a vacancy: The potential's search left paths untried or unsettled that might be lower.", "r²SCAN": 2.04, "PBEsol": 2.04, "RPBE": 1.78}, {"member": "stoichiometric", "note": "For the Si antisite with a vacancy: The potential's search left paths untried or unsettled that might be lower. It has no result along c, where it may be as fast or faster. A proposed hop couldn't be followed between DFT's own forms, so a lower route may be missed. A repeat in a wider cell, of 120 sites, isn't used, since it lacks a barrier, in some direction or method, that this one has. For the Zr antisite with a vacancy: The potential's search left paths untried or unsettled that might be lower. For the divacancy: The potential's search left paths untried or unsettled that might be lower.", "r²SCAN": 4.69, "PBEsol": 4.89, "RPBE": 4.32}, {"member": "0.2 at.% more Si", "note": "For the Si antisite with a vacancy: The potential's search left paths untried or unsettled that might be lower. It has no result along c, where it may be as fast or faster. A proposed hop couldn't be followed between DFT's own forms, so a lower route may be missed. A repeat in a wider cell, of 120 sites, isn't used, since it lacks a barrier, in some direction or method, that this one has. For the divacancy: The potential's search left paths untried or unsettled that might be lower.", "r²SCAN": 2.9, "PBEsol": 3.15, "RPBE": 2.84}], "agreement": {"margin": 0.05, "all methods": {"on_each_member's_sign": {"agree": 3, "disagree": 0}, "on_each_pair's_order": {"agree": 3, "disagree": 0}}, "PBEsol against r²SCAN": {"on_each_member's_sign": {"agree": 3, "disagree": 0}, "on_each_pair's_order": {"agree": 3, "disagree": 0}, "mean_difference": 0.15, "mean_absolute_difference_as_percent_of_the_mean_size": 4.7, "mean_absolute_difference_in_changes_between_members_as_percent_of_their_mean_size": 9.4}, "RPBE against r²SCAN": {"on_each_member's_sign": {"agree": 3, "disagree": 0}, "on_each_pair's_order": {"agree": 3, "disagree": 0}, "mean_difference": -0.23, "mean_absolute_difference_as_percent_of_the_mean_size": 7.2, "mean_absolute_difference_in_changes_between_members_as_percent_of_their_mean_size": 11.7}}}]}